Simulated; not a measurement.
{"series": "Local modes of F on a site of Te paired with another defect, in zinc-blende CdTe", "what_changes": "the partner, with the pair's charge", "about": "These values are gathered from the members' own records, and the series may have further members that aren't given here. A pair of members is compared in the methods that have both. The methods disagree on it if two put it in opposite orders, each by more than any stated margin, and it's otherwise too close to tell if one is within that margin. Signs are counted likewise. A percentage is null where the mean size is within the margin. Agreement between methods doesn't show that they're right.", "quantities": [{"quantity": "the harmonic wavenumber of the highest local vibrational mode of the defect's light atoms and their neighbours, in cm⁻¹", "methods_and_checks": ["Plane-wave PAW DFT in VASP, by finite displacements, in cells of 64 to 224 sites. Each method relaxes the defect itself, on one fixed lattice. A mode counts as local only outside the host's phonon bands, so a defect with none may still vibrate faster than one whose mode lies in a gap between them. Another method's value is for the mode that is highest in r²SCAN, though it may not be that method's own highest. It's r²SCAN's value times their ratio, which may be from a smaller cell or fewer k-points. A small v is a vacancy. For modes of heavier atoms, r²SCAN passed a check against 45 measured lines in semiconductors, with none in an oxide. It found no mode for one. Its harmonic values of the rest were 2.0% off on average and 9% at worst, and its changes between defects in one host were 8% off, with the right sign in 269 of the 270 that were over 3%. HSE06 was about 2% off, and PBEsol and RPBE 3 to 4% too low."], "members": [{"member": "F_Te–v_Cd(+1)", "note": "In r²SCAN it lies 129% above the host's phonon bands. The light atom with the largest share is F (94%), which is nearest to Cd at 2.19 Å and Cd at 2.19 Å. Its form may be metastable in r²SCAN.", "r²SCAN": 362.0, "HSE06": 347.0, "PBEsol": 342.0, "RPBE": 297.0}, {"member": "F_Te–v_Cd(-1)", "note": "In r²SCAN it lies 119% above the host's phonon bands. The light atom with the largest share is F (94%), which is nearest to Cd at 2.21 Å and Cd at 2.21 Å.", "r²SCAN": 347.0, "HSE06": 330.0, "PBEsol": 326.0, "RPBE": 286.0}], "agreement": {"margin": 10.0, "all methods": {"on_each_member's_sign": {"agree": 2, "disagree": 0}, "on_each_pair's_order": {"agree": 1, "disagree": 0}}, "HSE06 against r²SCAN": {"on_each_member's_sign": {"agree": 2, "disagree": 0}, "on_each_pair's_order": {"agree": 1, "disagree": 0}, "mean_difference": -16.0, "mean_absolute_difference_as_percent_of_the_mean_size": 4.5, "mean_absolute_difference_in_changes_between_members_as_percent_of_their_mean_size": 13.3}, "PBEsol against r²SCAN": {"on_each_member's_sign": {"agree": 2, "disagree": 0}, "on_each_pair's_order": {"agree": 1, "disagree": 0}, "mean_difference": -20.5, "mean_absolute_difference_as_percent_of_the_mean_size": 5.8, "mean_absolute_difference_in_changes_between_members_as_percent_of_their_mean_size": 6.7}, "RPBE against r²SCAN": {"on_each_member's_sign": {"agree": 2, "disagree": 0}, "on_each_pair's_order": {"agree": 1, "disagree": 0}, "mean_difference": -63.0, "mean_absolute_difference_as_percent_of_the_mean_size": 17.8, "mean_absolute_difference_in_changes_between_members_as_percent_of_their_mean_size": 26.7}}}]}